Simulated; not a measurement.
{"reaction": "RuH(O)F3 + SiH4 → RuH2(O)F2 + SiH3F", "what": "Exchange of ligands in the gas: F on Ru changes places with H on the Si of SiH4.", "about": "One reaction of two uncharged molecules in the gas. The first is a precursor for atomic layer or chemical vapour deposition, a fragment of one or the product of its earlier exchanges, and the other a co-reactant, etchant, by-product or radical that it may meet. Such reactions run where doses overlap, and are only analogues of those on a surface. The reaction was listed by rule, so the same pair may react faster in another way, and its molecules may never have been made. Each is taken as a monomer, though some, such as BH3 and many of Al's, dimerise. Formulas show which atoms are joined, and no multiple bonds.", "method": {"program": "PySCF 2.15.1, in Gaussian basis sets with density fitting. Elements beyond Kr have scalar-relativistic core potentials, and lighter ones no relativity.", "search": "The learned potential OrbMol-v2 searched each molecule's shapes, conformers and spins. It sought the path from random guesses with the bonds half made, and by drawing the free molecules together, and followed each saddle down on both sides. Isomers of one complex are taken to interconvert freely.", "structures": "The lowest few forms of each molecule and the lowest path's saddles were relaxed in ωB97X-D3(BJ), in def2-TZVP with def2-SVP on C and H. So were that path's intermediates, and the reactants' complex and the deepest one where the potential binds them by over 34 kJ/mol, in one whole spin. That functional also gave the harmonic vibrations (by finite differences), the dipoles, the Mayer bond orders and the Hirshfeld charges, whose free atoms are spherical, spin-restricted Hartree–Fock ones.", "energies": "Single points on those structures in def2-TZVPD, with no counterpoise correction. ωB97M-V is the main method, and each molecule has the spin that is lowest in it. Open shells are unrestricted, and so is a singlet saddle, pair's complex or molecule with a partly filled d shell, where ωB97X-D3(BJ) finds that lower. Those states were tested for stability only in that functional, from which the others start. The d⁰ molecules of Cr, Ru and Os were tested too, unless a doubt says otherwise, but are taken as open shells only where all four functionals prefer that by 8 kJ/mol or more, since exact exchange favours it. Other singlet molecules are restricted and untested. r²SCAN has no exact exchange, and usually puts barriers too low. Spin–orbit coupling is left out, but for the levels of free O, OH and halogen atoms, which are from separate first-order PBE0 runs in our DFT code.", "CCSD(T)": "On restricted Hartree–Fock orbitals with a frozen core, in def2-TZVPP, plus MP2's change on going to def2-QZVPP. It isn't extrapolated to a complete basis. Transition metals' outer s and p shells, and the d shells of Ga to Br and In to I, are correlated in these valence bases with no counterpoise correction, which overbinds their saddles and complexes (by up to 26 kJ/mol, or 39%, in a few tests in MP2).", "thermal_terms": "Ideal gases at 1 bar, of rigid rotors with unscaled harmonic vibrations, each in one conformer. The entropy of modes under about 100 cm⁻¹ is damped by Grimme's formula. All the methods share these terms.", "rates": "Transition-state theory from the free reactants over each saddle, with Eckart's tunnelling. That is in series with their meeting, as hard spheres 5 Å across, and with the products' parting, by detailed balance with such a meeting (or for a single product, with its falling apart at kT/h). They're forward rates, in the limit of high pressure, with any complex in a steady state. An error of 10 kJ/mol changes one eightfold at 300 °C. The shared entropies' error can be tenfold too, and isn't in the spread."}, "known_errors": ["Against measurements on small molecules, ωB97M-V missed three of our five marks. Its reaction enthalpies are off by 7 kJ/mol on average (8%) in 27 cases with no transition metal, which passed, and by 20 (24%) in 14 with one, which missed. Its 16 rates of abstraction are off threefold on average, which passed. Its 12 other rates are off twentyfold, and their changes between like cases by 106%, which missed. The worst are its only two of transition metals: Ti(NMe2)4 with NH3 is ten million times too slow, for no known reason, and Fe(CO)4 with H2, which changes spin, 20,000 times too fast. Its 20 activation energies are off by 7 kJ/mol (42%), which missed. In that order CCSD(T), which lacks that Ti case, is off by 6%, 16%, elevenfold, eightfold and 21%. Four more cases have no calculated rate. Nearly all the rates are of silanes and germanes, and none is of Mo, W, Ru, Rh or Ir, nor of an exchange between centres, a silylation, an addition to an oxo or a transfer of O.", "In 47 random cases with a rate, most of them small, a separate search from other random starts gave one over ten times higher in 1 (2%), by 300,000 times, and over ten times lower in 2.", "DFT refines only the potential's lowest saddle for a stage, unless that fails. "], "molecules": {"RuH(O)F3": {"spin": "singlet", "reacting_bonds": ["Ru–F 1.85 Å, order 0.79"], "charges_e": ["Ru +0.88"], "dipole_D": 2.66, "symmetry_number": 1}, "SiH4": {"spin": "singlet", "reacting_bonds": ["Si–H 1.48 Å, order 0.96"], "charges_e": ["Si +0.29"], "dipole_D": 0.0, "symmetry_number": 12}, "RuH2(O)F2": {"search": "This form is from a further search, which made its ligands change places. It's 14 kJ/mol under the first search's in ωB97M-V, from which the path was sought.", "spin": "singlet", "reacting_bonds": ["Ru–H 1.57 Å, order 0.88"], "charges_e": ["Ru +0.75"], "dipole_D": 3.32, "symmetry_number": 1}, "SiH3F": {"spin": "singlet", "reacting_bonds": ["Si–F 1.61 Å, order 1.06"], "charges_e": ["Si +0.43"], "dipole_D": 1.32, "symmetry_number": 3}}, "reaction_enthalpy_at_298_K_kJ_mol": {"ωB97M-V": -168.0, "PW6B95-D3(BJ)": -158.7, "PBE0-D3(BJ)": -155.6, "r²SCAN-D4": -137.2, "CCSD(T)": -167.7, "range": "30.8 kJ/mol, 20% of their mean size", "signs": "agree"}, "of_which_zero_point_kJ_mol": 2.7, "reaction_entropy_at_298_K_J_mol_K": 16.9, "ωB97M-V_reaction_free_energy_at_1_bar_kJ_mol": {"100 °C": -174.4, "200 °C": -176.1, "300 °C": -177.9, "400 °C": -179.6}, "paths": [{"whole_spin": "singlet", "tries": 192, "path": "The lowest found. A lower one may exist.", "stages": [{"saddle_between": "the reactants' complex and the products' complex, by descents in DFT", "imaginary_mode_cm-1": "260i", "enthalpy_over_the_free_reactants_at_298_K_kJ_mol": {"ωB97M-V": 49.5, "PW6B95-D3(BJ)": 44.9, "PBE0-D3(BJ)": 50.1, "r²SCAN-D4": 45.6, "CCSD(T)": 39.1, "range": "11.0 kJ/mol, 24% of their mean size", "signs": "agree"}, "of_which_zero_point_kJ_mol": 5.8, "entropy_at_298_K_J_mol_K": -149.0, "parting": ["Ru–F 1.97 Å, order 0.56", "Si–H 1.58 Å, order 0.53"], "forming": ["Ru–H 1.82 Å, order 0.40", "Si–F 2.26 Å, order 0.20"], "other_bonds_between_the_two": ["Ru–Si 2.97 Å, order 0.21"], "charge_on_the_first_reactants_atoms_e": -0.11, "structure_Å": "Ru 0.00 0.00 0.00; F -0.74 1.32 -1.12; F 1.07 -0.90 1.26; F 0.60 1.58 1.02; H -1.09 0.26 1.07; O -0.81 -1.27 -0.57; Si 2.44 1.67 -0.30; H 3.03 1.42 1.02; H 3.47 1.40 -1.34; H 1.58 0.44 -0.78; H 1.78 2.95 -0.62"}], "lowest_complexes_found": [{"what": "the products' complex", "enthalpy_over_the_free_reactants_at_298_K_kJ_mol": {"ωB97M-V": -186.7, "PW6B95-D3(BJ)": -178.8, "PBE0-D3(BJ)": -170.3, "r²SCAN-D4": -155.5, "range": "31.2 kJ/mol, 18% of their mean size", "signs": "agree"}, "entropy_at_298_K_J_mol_K": -116.1, "parting": ["Ru–F 2.94 Å, order 0.05", "Si–H 3.72 Å, order 0.00"], "forming": ["Ru–H 1.57 Å, order 0.88", "Si–F 1.62 Å, order 0.96"], "charge_on_the_first_reactants_atoms_e": -0.17}]}], "rates": {"°C": [100, 200, 300, 400], "log10_rate_constant_cm3_per_molecule_and_s": {"ωB97M-V": [-21.1, -19.5, -18.4, -17.6], "PW6B95-D3(BJ)": [-20.5, -19.0, -18.0, -17.3], "PBE0-D3(BJ)": [-21.2, -19.6, -18.5, -17.7], "r²SCAN-D4": [-20.6, -19.1, -18.1, -17.3], "CCSD(T)": [-19.7, -18.4, -17.5, -16.8], "range": [1.5, 1.2, 1.0, 0.9]}, "ωB97M-V_log10_chance_per_collision": [-11.8, -10.2, -9.1, -8.4], "ωB97M-V_limited_at_300_°C_by": "a saddle", "ωB97M-V_tunnelling_factor_at_the_highest_saddle": [1.0, 1.0, 1.0, 1.0]}, "doubts": ["Some of these results are doubtful; see the notes after them."], "notes_on_the_results": {"doubts": ["In ωB97X-D3(BJ) RuH(O)F3 has a triplet form at least 104 kJ/mol lower, in which a new H–O bond has formed, so it may not last.", "In ωB97X-D3(BJ) RuH2(O)F2 has a singlet form at least 126 kJ/mol lower, in which a new H–O bond has formed, so it may not last."]}, "run_times": ["search over shapes, conformers and spins, with the learned potential OrbMol-v2, 4 runs (5 to 6 atoms): 13 to 29 s each on 4 vCPUs (AMD EPYC, Intel Xeon).", "ωB97X-D3(BJ) relaxations and vibrations, and single points in four functionals, in PySCF, 4 runs (6 atoms): 789 to 2,279 s each on 16 vCPUs (AMD EPYC).", "ωB97X-D3(BJ) relaxations and vibrations, and single points in four functionals, in PySCF, 2 runs (5 atoms): 24 to 30 s each on 4 vCPUs (AMD EPYC).", "search for a reaction's path, with the learned potential OrbMol-v2, 2 runs (11 atoms): 316 to 609 s each on 16 vCPUs (AMD EPYC).", "ωB97X-D3(BJ) saddle search and vibrations, and single points in four functionals, in PySCF (11 atoms): 1,690 s on 8 vCPUs (Intel Xeon).", "ωB97X-D3(BJ) relaxation of a complex, its vibrations, and single points in four functionals, in PySCF (11 atoms): 1,123 s on 8 vCPUs (AMD EPYC).", "CCSD(T) in a triple-zeta basis, and MP2 in that and a quadruple-zeta one, in PySCF (11 atoms): 2,714 s on 16 vCPUs (AMD EPYC).", "CCSD(T) in a triple-zeta basis, and MP2 in that and a quadruple-zeta one, in PySCF, 2 runs (6 atoms): 260 to 306 s each on 8 vCPUs (AMD EPYC).", "CCSD(T) in a triple-zeta basis, and MP2 in that and a quadruple-zeta one, in PySCF, 2 runs (5 atoms): 18 to 38 s each on 4 vCPUs (AMD EPYC).", "search for forms with the ligands in other places, with the learned potential OrbMol-v2, 2 runs (6 atoms): 17 to 40 s each on 4 vCPUs (AMD EPYC, Intel Xeon)."]}